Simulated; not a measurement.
{"material": "F-43m ErNiSb(100) on Fm-3m BaS(100)", "family": "junctions of semiconductors and insulators", "design": {"substrate": "BaS", "film": "ErNiSb", "fit": 1}, "method": "One abrupt interface between two stoichiometric slabs in vacuum, at 0 K, with the film strained to the substrate. Indices are on the axes of each space group's standard setting. Each crystal was relaxed beforehand in r²SCAN+rVV10 in VASP. The learned potential PET-MAD ranked its faces and endings, and with D3 chose the arrangement, and but for magnetic metals and some other magnets set the film's thinning and inner displacements and each slab's far face, which DFT holds as they are. r²SCAN+rVV10 in our DFT code (PAW, 480 eV, dipole correction) relaxed up to 6 Å on each side of the interface, and the same atoms of each slab alone, for up to three pairs of endings. The values are those of the pair with the highest work of separation less the cost of its two cuts, which is the potential's less what the bare slabs gain in DFT. Band edges are those of the unstrained bulk crystals in HSE06, plus any spin–orbit shift from r²SCAN in VASP, lined up by the atoms' potentials in each slab's middle, and followed to the interface along any field there.", "check_against_measurements": {"summary": "The valence offsets were compared with published measurements on 103 pairs, whatever face was measured, and the conduction offsets on 40, many of them derived from measured gaps. They were 0.91 and 0.93 eV off (root mean square). Half of the valence offsets were within 0.38 eV, but 19 missed by over 1 eV, and the worst by 3.9 eV. Sorted afterwards, those with a face that is said to be made neutral by a partly filled plane, or with a warning of a field, did no better than predicting no change, and those with a gap of over 6 eV were about 1.2 eV off. The work and the dipole are unchecked. About a fifth of the library was added after this comparison: most of its magnets, ordered alloys and semimetals, every crystal of over 24 atoms, and those with Pr, Nd or a noble gas.", "properties": {"valence offset": {"bar": "missed, with a mean error in a change of 0.92 eV, against a bar of 0.35 and 1.76 for predicting no change", "least_change_taken_as_resolved": "0.95 eV"}, "conduction offset": {"bar": "missed, with a mean error in a change of 0.70 eV, against a bar of 0.35 and 1.42 for predicting no change", "least_change_taken_as_resolved": "0.95 eV"}}}, "known_limit": "Where our DFT code holds a lanthanide's 4f shell in the core, it uses pslibrary's PAW files with an added f projector. That projector was set by agreement with VASP, so a repeat in VASP isn't wholly independent. Our DFT code often warns that a k-mesh, which is shifted off Γ, lacks the crystal's symmetry. For 107 bulk crystals with that warning, the HSE06 gaps were within 0.1 eV of VASP's. Its effect on the slabs is untested.", "warnings": ["The 4f electrons of Er are held in the core, as for a trivalent atom, by pslibrary's PAW files with an added f projector that was set by agreement with VASP.", "Nothing tests how far the two crystals would react in time, or whether this interface could be grown. Other faces, endings or oxygen contents can give very different values."], "caution": "Some of these results are doubtful; see the notes after them.", "substrate": {"formula": "BaS", "space_group": "Fm-3m", "lattice_lengths_A": [6.388, 6.388, 6.388], "face": "(100)", "cells_in_the_ending": 1, "outer_planes_before_relaxing": "BaS, BaS at 3.2 Å", "on_the_relaxed_bare_face": "each element's outermost atom lies at a depth of 0.0 Å for Ba and 0.0 Å for S", "hse06_gap_eV": 3.07, "r2scan_rvv10_gap_without_spin_orbit_coupling_eV": 2.5, "spin_orbit_coupling_included": true, "bare_ionisation_energy_eV": 4.92, "bare_electron_affinity_eV": 1.86}, "film": {"formula": "ErNiSb", "space_group": "F-43m", "lattice_lengths_A": [6.252, 6.252, 6.252], "face": "(100)", "cells_in_the_ending": 2, "outer_planes_before_relaxing": "Ni, Er₂Sb₂ at 1.6 Å", "on_the_relaxed_bare_face": "each element's outermost atom lies at a depth of 0.0 Å for Ni, 1.0 Å for Sb and 1.1 Å for Er", "note": "The lattice lengths are the unstrained crystal's, and the bare levels the strained film's.", "hse06_gap_eV": 0.4, "r2scan_rvv10_gap_without_spin_orbit_coupling_eV": 0.38, "spin_orbit_coupling_included": true, "bare_ionisation_energy_eV": 3.96, "bare_electron_affinity_eV": 3.56}, "fit": "2 cells of ErNiSb(100) on 2 of BaS(100), with [001] along [001], in 40.8 Å² and 72 atoms; the film is strained by +2.2% and +2.2% in the plane and −0.8% along its normal", "values": {"valence_offset_eV": 2.91, "conduction_offset_eV": 0.24, "work_of_separation_J_per_m2": 1.37, "shortest_distance_across_A": 2.52, "interface_dipole_eV": 1.94, "alignment": "staggered (type II), with the lower conduction edge in BaS and the higher valence edge in ErNiSb"}, "standard_errors": {}, "definitions": {"valence_offset_eV": "The film's valence edge less the substrate's.", "conduction_offset_eV": "The film's conduction edge less the substrate's.", "work_of_separation_J_per_m2": "The energy to part the interface into two relaxed slabs, with the film still strained.", "shortest_distance_across_A": "The shortest distance between an atom of the substrate and one of the film.", "interface_dipole_eV": "How far joining raises the film's levels against the substrate's, from where a common vacuum level puts them."}, "search": ["the learned potential PET-MAD, with D3's dispersion, relaxed 32 placings, and has a work of separation of 1.41 J/m² for this one", "BaS ends, before relaxing and in one cell of its face, in BaS, BaS at 3.2 Å", "ErNiSb(100) is made neutral by a partly filled outer plane, and ends, before relaxing and in 2 cells of its face, in Ni, Er₂Sb₂ at 1.6 Å", "the potential has no spin, and was given Y in place of Er"], "other_endings": [], "bonding": "shortest distance across 2.52 Å (Ni–S, the film's atom first); contacts within 1.17 times their covalent radii and 0.7 Å of both atoms' shortest: Ni–S 4.9 per nm² at 2.52 Å, Er–S 4.9 per nm² at 2.82 Å, Ni–Ba 4.9 per nm² at 3.07 Å, Sb–Ba 4.9 per nm² at 3.33 Å", "structure": {"cell_A": [[4.517, 4.517, 0.0], [-4.517, 4.517, 0.0], [0.0, 0.0, 56.0]], "symbols": "Ba S Ba S Ba S Ba S Ba S Ba S Ba S Ba S Ba S Ba S Ba S Ba S Ni Er Sb Er Sb Ni Ni Er Sb Er Sb Ni Ni Er Sb Er Sb Ni Ni Er Sb Er Sb Ni Ni Er Sb Er Sb Ni Ni Er Sb Er Sb Ni Ni Er Sb Er Sb Ni Ni Er Sb Er Sb Ni", "substrate_atoms": 24, "positions_from_the_learned_potential_A": [[-2.26, 6.78, 6.99], [-4.51, 4.52, 7.0], [0.0, 0.0, 10.13], [2.26, 2.26, 10.12], [2.26, 2.26, 13.34], [0.0, 0.0, 13.34], [0.0, 0.0, 16.53], [2.26, 2.26, 16.53], [2.21, 2.25, 19.69], [-0.01, 8.99, 19.72], [-0.01, 8.81, 22.83], [1.99, 2.23, 23.17], [-2.26, 2.26, 6.99], [0.0, 4.52, 7.0], [0.0, 4.52, 10.13], [-2.26, 2.26, 10.12], [2.26, 6.78, 13.34], [0.0, 4.52, 13.34], [0.0, 4.52, 16.53], [2.26, 6.78, 16.53], [-2.22, 2.25, 19.7], [-0.01, 4.55, 19.73], [-0.01, 4.68, 22.83], [-2.01, 2.24, 23.17], [-0.02, 6.74, 49.01], [-0.01, 0.06, 47.89], [-2.27, 6.74, 47.94], [-0.02, 4.39, 47.89], [2.23, 6.74, 47.94], [2.24, 4.48, 46.32], [-2.27, 4.48, 46.33], [2.24, 6.74, 44.77], [-0.01, 4.47, 44.77], [-2.27, 6.74, 44.77], [-0.02, 9.01, 44.77], [-0.02, 6.74, 43.2], [-0.02, 2.22, 43.2], [-0.02, 8.99, 41.65], [-2.27, 6.74, 41.65], [-0.02, 4.48, 41.65], [2.24, 6.74, 41.65], [2.24, 4.48, 40.1], [-2.27, 4.48, 40.1], [2.24, 6.74, 38.55], [-0.02, 4.48, 38.55], [-2.27, 6.74, 38.55], [-0.02, 8.99, 38.55], [-0.02, 6.74, 37.0], [-0.02, 2.22, 37.0], [-0.02, 8.99, 35.45], [-2.27, 6.74, 35.45], [-0.02, 4.48, 35.45], [2.24, 6.74, 35.45], [2.24, 4.48, 33.9], [-2.27, 4.48, 33.9], [2.24, 6.74, 32.35], [-0.02, 4.48, 32.35], [-2.27, 6.74, 32.35], [-0.02, 8.99, 32.35], [-0.02, 6.74, 30.8], [-0.02, 2.22, 30.8], [-0.02, 9.0, 29.25], [-2.26, 6.74, 29.2], [-0.02, 4.47, 29.25], [2.23, 6.74, 29.2], [2.24, 4.48, 27.65], [-2.27, 4.49, 27.65], [2.13, 6.74, 26.0], [-0.02, 4.4, 26.17], [-2.17, 6.74, 26.0], [-0.02, 0.05, 26.17], [-0.02, 2.23, 24.66]], "relaxed_positions_A": [[-2.26, 6.78, 6.99], [-4.51, 4.52, 7.0], [0.0, 0.0, 10.13], [2.26, 2.26, 10.12], [2.26, 2.26, 13.34], [0.0, 0.0, 13.34], [0.0, 0.0, 16.53], [2.26, 2.26, 16.53], [2.21, 2.25, 19.72], [-0.01, 8.99, 19.7], [-0.01, 8.82, 22.84], [1.99, 2.24, 23.17], [-2.26, 2.26, 6.99], [0.0, 4.52, 7.0], [0.0, 4.52, 10.13], [-2.26, 2.26, 10.12], [2.26, 6.78, 13.34], [0.0, 4.52, 13.34], [0.0, 4.52, 16.53], [2.26, 6.78, 16.53], [-2.22, 2.25, 19.72], [-0.01, 4.54, 19.7], [-0.01, 4.68, 22.84], [-2.02, 2.24, 23.17], [-0.02, 6.75, 48.92], [-0.01, 0.07, 47.8], [-2.27, 6.75, 47.85], [-0.01, 4.4, 47.8], [2.24, 6.75, 47.85], [2.24, 4.49, 46.24], [-2.27, 4.49, 46.24], [2.24, 6.75, 44.69], [-0.01, 4.48, 44.69], [-2.26, 6.75, 44.69], [-0.01, 9.02, 44.69], [-0.01, 6.75, 43.11], [-0.01, 2.23, 43.11], [-0.01, 9.0, 41.56], [-2.27, 6.75, 41.56], [-0.01, 4.49, 41.56], [2.24, 6.75, 41.56], [2.24, 4.49, 40.01], [-2.27, 4.49, 40.01], [2.24, 6.75, 38.46], [-0.01, 4.49, 38.46], [-2.27, 6.75, 38.46], [-0.01, 9.0, 38.46], [-0.01, 6.75, 36.91], [-0.01, 2.23, 36.91], [-0.01, 9.0, 35.36], [-2.27, 6.75, 35.36], [-0.01, 4.49, 35.36], [2.24, 6.75, 35.36], [2.24, 4.49, 33.81], [-2.27, 4.49, 33.81], [2.24, 6.75, 32.26], [-0.01, 4.49, 32.26], [-2.27, 6.75, 32.26], [-0.01, 9.0, 32.26], [-0.01, 6.75, 30.71], [-0.01, 2.23, 30.71], [-0.01, 9.01, 29.19], [-2.26, 6.75, 29.15], [-0.01, 4.48, 29.19], [2.23, 6.75, 29.15], [2.24, 4.49, 27.62], [-2.27, 4.49, 27.62], [2.15, 6.75, 25.97], [-0.01, 4.41, 26.16], [-2.18, 6.75, 25.97], [-0.01, 0.06, 26.16], [-0.01, 2.23, 24.69]], "largest_force_eV_per_A": 0.012}, "notes_on_the_results": {"warnings": ["The slab of BaS carries a field, by which its levels are put 0.13 eV lower at the interface than in its middle. The values are less sure for that.", "In the slab of ErNiSb, the elements' potentials have shifted from the bulk's by amounts that differ by 0.34 eV, and their mean places its edges.", "ErNiSb's bare levels, and so the dipole, are those of its partly filled plane, and may be far from a real surface's. So may the line-up, where the crystals hardly bond.", "The joined cell has next to no gap in r²SCAN, so the offsets depend on how the states there are filled."]}, "run_times": ["structure search with the learned potential PET-MAD and D3 (72 atoms): 140 s on 16 vCPUs (AMD EPYC).", "r²SCAN+rVV10 potentials and edges of a bulk crystal in our DFT code, 2 runs (2 to 3 atoms): 5 s each on 16 vCPUs (AMD EPYC).", "HSE06 band edges of a bulk crystal in our DFT code (2 atoms): 8 s on 16 vCPUs (AMD EPYC).", "HSE06 band edges of a bulk crystal in our DFT code (3 atoms): 26 s on 16 vCPUs (AMD EPYC).", "r²SCAN+rVV10 relaxation of a slab in our DFT code, 3 runs (24 to 72 atoms): 47 to 397 s each on 16 vCPUs (AMD EPYC, Intel Xeon).", "r²SCAN+rVV10 single point of a slab in our DFT code, 3 runs (24 to 72 atoms): 28 to 167 s each on 16 vCPUs (Intel Xeon)."]}